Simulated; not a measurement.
{"series": "Wet etching by OH⁻ with N(CH₃)₄⁺, with 3 further water molecules: Si(NH₂)₃ bound to SiH₃ through a bridge", "what_changes": "the bridge", "about": "These values are gathered from the members' own records, and the series may have further members that aren't given here. A pair of members is compared in the methods that have both. The methods disagree on it if two put it in opposite orders, each by more than any stated margin, and it's otherwise too close to tell if one is within that margin. Signs are counted likewise. A percentage is null where the mean size is within the margin. Agreement between methods doesn't show that they're right.", "quantities": [{"quantity": "the free-energy barrier at 25 °C, in kJ/mol, as the largest rise from the separate reactants, their complex or an intermediate", "methods_and_checks": ["Each cluster is a free molecule, whose name gives the bond that breaks after a dash, or as atoms 1 and 2 of its SMILES, and one step's rate isn't a film's etch rate. The functionals' values are def2-TZVPD single points by PySCF 2.15.1, in SMD water unless another continuum is named, on B3LYP-D4's structures, which a learned potential proposed, and with B3LYP-D4's vibrations. Any CCSD(T) is Psi4 1.11's DLPNO, with MP2's correction to the basis limit and ωB97M-V's solvation. The separate reactants are the cluster alone, and the etchant with its waters, each at 1 mol/L but for water, which is pure. Every method's barrier is along the path whose top is the lowest found by ωB97M-V, though it may start from a minimum beside that path, and every method's highest free energy is on that same path, which needn't be the lowest by the other methods. These calculations missed their check against measurements. ωB97M-V's barriers are 13 kJ/mol (17%) off on average for molecules in water, and order 49 of 53 clearly different pairs rightly, but its differences are about as far off as the measured ones are large. Against films' etch rates it's 27 kJ/mol (30%) off for Si, Ge and their compounds, and 44 (54%) too low for metals' oxides. It orders only 24 of 35 clear pairs of films rightly, and wrongly makes nitride faster than silica in dilute HF, and Ge slower than Si in H₂O₂.", "Water's own path also runs in such a bath, so a barrier above water's doesn't mean that this etchant slows the step.", "The etchant's parts start together, and the cost of bringing them together from a dilute bath is left out."], "members": [{"member": "Si(NH₂)₃–OSiH₃", "note": "Associative. Its zero leaves out the coming together of C₄H₁₂N⁺ and OH⁻ from a dilute bath, whose free energy is +6 kJ/mol by ωB97M-V at 1 mol/L, from three waters round each.", "ωB97M-V": 56.7, "PBE0-D3(BJ)": 58.7, "r²SCAN-D4": 55.0, "LC-ωPBE-D3(BJ)": 59.7, "ωB97M-V in C-PCM": 58.0}, {"member": "Si(NH₂)₃–NHSiH₃", "note": "Associative. Its zero leaves out the coming together of C₄H₁₂N⁺ and OH⁻ from a dilute bath, whose free energy is +6 kJ/mol by ωB97M-V at 1 mol/L, from three waters round each.", "ωB97M-V": 71.6, "PBE0-D3(BJ)": 71.4, "r²SCAN-D4": 69.3, "LC-ωPBE-D3(BJ)": 74.4, "ωB97M-V in C-PCM": 81.2}, {"member": "Si(NH₂)₃–N(SiH₃)₂", "note": "Associative. Its zero leaves out the coming together of C₄H₁₂N⁺ and OH⁻ from a dilute bath, whose free energy is +6 kJ/mol by ωB97M-V at 1 mol/L, from three waters round each.", "ωB97M-V": 52.0, "PBE0-D3(BJ)": 53.9, "r²SCAN-D4": 52.3, "LC-ωPBE-D3(BJ)": 57.0, "ωB97M-V in C-PCM": 54.6}], "agreement": {"margin": 4.0, "all methods": {"on_each_member's_sign": {"agree": 3, "disagree": 0}, "on_each_pair's_order": {"agree": 2, "disagree": 0, "too_close_to_tell": 1}}, "PBE0-D3(BJ) against ωB97M-V": {"on_each_member's_sign": {"agree": 3, "disagree": 0}, "on_each_pair's_order": {"agree": 3, "disagree": 0}, "mean_difference": 1.23, "mean_absolute_difference_as_percent_of_the_mean_size": 2.3, "mean_absolute_difference_in_changes_between_members_as_percent_of_their_mean_size": 11.2}, "r²SCAN-D4 against ωB97M-V": {"on_each_member's_sign": {"agree": 3, "disagree": 0}, "on_each_pair's_order": {"agree": 2, "disagree": 0, "too_close_to_tell": 1}, "mean_difference": -1.23, "mean_absolute_difference_as_percent_of_the_mean_size": 2.4, "mean_absolute_difference_in_changes_between_members_as_percent_of_their_mean_size": 13.3}, "LC-ωPBE-D3(BJ) against ωB97M-V": {"on_each_member's_sign": {"agree": 3, "disagree": 0}, "on_each_pair's_order": {"agree": 2, "disagree": 0, "too_close_to_tell": 1}, "mean_difference": 3.6, "mean_absolute_difference_as_percent_of_the_mean_size": 6.0, "mean_absolute_difference_in_changes_between_members_as_percent_of_their_mean_size": 11.2}, "ωB97M-V in C-PCM against ωB97M-V": {"on_each_member's_sign": {"agree": 3, "disagree": 0}, "on_each_pair's_order": {"agree": 2, "disagree": 0, "too_close_to_tell": 1}, "mean_difference": 4.5, "mean_absolute_difference_as_percent_of_the_mean_size": 7.5, "mean_absolute_difference_in_changes_between_members_as_percent_of_their_mean_size": 42.3}}}, {"quantity": "the path's highest free energy above the separate reactants at 25 °C, in kJ/mol", "methods_and_checks": ["Each cluster is a free molecule, whose name gives the bond that breaks after a dash, or as atoms 1 and 2 of its SMILES, and one step's rate isn't a film's etch rate. The functionals' values are def2-TZVPD single points by PySCF 2.15.1, in SMD water unless another continuum is named, on B3LYP-D4's structures, which a learned potential proposed, and with B3LYP-D4's vibrations. Any CCSD(T) is Psi4 1.11's DLPNO, with MP2's correction to the basis limit and ωB97M-V's solvation. The separate reactants are the cluster alone, and the etchant with its waters, each at 1 mol/L but for water, which is pure. Every method's barrier is along the path whose top is the lowest found by ωB97M-V, though it may start from a minimum beside that path, and every method's highest free energy is on that same path, which needn't be the lowest by the other methods. These calculations missed their check against measurements. ωB97M-V's barriers are 13 kJ/mol (17%) off on average for molecules in water, and order 49 of 53 clearly different pairs rightly, but its differences are about as far off as the measured ones are large. Against films' etch rates it's 27 kJ/mol (30%) off for Si, Ge and their compounds, and 44 (54%) too low for metals' oxides. It orders only 24 of 35 clear pairs of films rightly, and wrongly makes nitride faster than silica in dilute HF, and Ge slower than Si in H₂O₂.", "Water's own path also runs in such a bath, so a barrier above water's doesn't mean that this etchant slows the step.", "The etchant's parts start together, and the cost of bringing them together from a dilute bath is left out."], "members": [{"member": "Si(NH₂)₃–OSiH₃", "ωB97M-V": 56.7, "PBE0-D3(BJ)": 58.7, "r²SCAN-D4": 55.0, "LC-ωPBE-D3(BJ)": 59.7, "ωB97M-V in C-PCM": 58.0}, {"member": "Si(NH₂)₃–NHSiH₃", "ωB97M-V": 71.6, "PBE0-D3(BJ)": 71.4, "r²SCAN-D4": 69.3, "LC-ωPBE-D3(BJ)": 74.4, "ωB97M-V in C-PCM": 81.2}, {"member": "Si(NH₂)₃–N(SiH₃)₂", "ωB97M-V": 52.0, "PBE0-D3(BJ)": 53.9, "r²SCAN-D4": 52.3, "LC-ωPBE-D3(BJ)": 57.0, "ωB97M-V in C-PCM": 54.6}], "agreement": {"margin": 4.0, "all methods": {"on_each_member's_sign": {"agree": 3, "disagree": 0}, "on_each_pair's_order": {"agree": 2, "disagree": 0, "too_close_to_tell": 1}}, "PBE0-D3(BJ) against ωB97M-V": {"on_each_member's_sign": {"agree": 3, "disagree": 0}, "on_each_pair's_order": {"agree": 3, "disagree": 0}, "mean_difference": 1.23, "mean_absolute_difference_as_percent_of_the_mean_size": 2.3, "mean_absolute_difference_in_changes_between_members_as_percent_of_their_mean_size": 11.2}, "r²SCAN-D4 against ωB97M-V": {"on_each_member's_sign": {"agree": 3, "disagree": 0}, "on_each_pair's_order": {"agree": 2, "disagree": 0, "too_close_to_tell": 1}, "mean_difference": -1.23, "mean_absolute_difference_as_percent_of_the_mean_size": 2.4, "mean_absolute_difference_in_changes_between_members_as_percent_of_their_mean_size": 13.3}, "LC-ωPBE-D3(BJ) against ωB97M-V": {"on_each_member's_sign": {"agree": 3, "disagree": 0}, "on_each_pair's_order": {"agree": 2, "disagree": 0, "too_close_to_tell": 1}, "mean_difference": 3.6, "mean_absolute_difference_as_percent_of_the_mean_size": 6.0, "mean_absolute_difference_in_changes_between_members_as_percent_of_their_mean_size": 11.2}, "ωB97M-V in C-PCM against ωB97M-V": {"on_each_member's_sign": {"agree": 3, "disagree": 0}, "on_each_pair's_order": {"agree": 2, "disagree": 0, "too_close_to_tell": 1}, "mean_difference": 4.5, "mean_absolute_difference_as_percent_of_the_mean_size": 7.5, "mean_absolute_difference_in_changes_between_members_as_percent_of_their_mean_size": 42.3}}}]}